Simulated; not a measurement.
{"what": "One Ar atom of 15 eV hits a monolayer of WSe₂, along the normal, as an ion from a plasma would", "aimed_at": "a point 0.1 Å from the highest W atom", "series": "Other records change one of the energy, the projectile, the angle, the aim and the surface.", "method": "Born–Oppenheimer dynamics on r²SCAN forces from plane-wave PAW DFT in VASP, at a cutoff of 400 eV, with the PAW files Se_GW, W_sv_GW and Ar_GW, the Γ point, Gaussian smearing of 0.08 eV and no dipole correction. Our script moved the atoms by velocity Verlet, with a varying time step. The slab was relaxed in r²SCAN, to forces of 0.03 eV/Å, and starts at rest, with no thermal or zero-point motion. The Ar arrives as a neutral atom with 15 eV far from the surface, and stands for an ion that has been neutralised on its way in. Atoms over 6.8 Å to the side of the first contact have a weak friction, which takes up what would have spread sideways, unless the projectile has touched them or they're off their sites. Spin-polarised states are tried as atoms come loose. They're also tried every 70 steps while a bond is broken. If a trial's state is lower, and the atom or group that gains the moment is loose, that gets the difference back as motion, having been pulled back by too high a state. Otherwise the difference is lost. Whatever comes clear of the slab is taken out of the cell, and its energy is corrected for the rest of its way by calculating it and the slab apart. The run ends 60 fs after the last atom had 1 eV or was on its way out, or at a limit of time or steps. It goes on for up to 510 fs after the hardest collision while a halogen, or a projectile heavier than He, is driven in and most of the energy is potential, since it may then rebound. If a bond has changed, or the slab has gained or lost an atom, it's then relaxed with its back held, which is a sudden quench.", "surface": "The sheet has the bulk crystal's lattice, and hangs free. For this impact it was repeated sideways, to 1.94 times the area. The cell is W₃₁Se₆₂, over 292 Å², and 3.3 Å thick.", "known_errors": "This is one trajectory, and no yield or mean. The first collision changes smoothly with the aim and the energy, but what leaves and what damage stays can change wholly with a shift of a few tenths of an Å, as a real surface's vibrations would bring. The surface is undamaged, where one under a plasma is soon disordered. The electrons stay in their ground state, so an ion's neutralisation energy and any heating of the electrons are left out. The usual cells' sizes and frictions were tested with the learned potential NEP89 and a ZBL repulsion, on 780 impacts of Ar at 25 to 75 eV on 13 surfaces, against cells of about 800 to 1,500 atoms, which for the amorphous ones were wider but no deeper. The projectile's fate was the same in 97%, and the energy that it kept differed by a mean 0.4% of the impact's. Where either cell lost an atom off its top, both lost as many in about 70%. The counts of broken bonds differed by 28% of their mean. The sheet has no substrate, which would stiffen it, and could catch or send back what passes through. This sort of impact hasn't been checked against measurements.", "depths": "Depths count down from the host's top, which is the highest atom of its own elements in the slab at rest, outside any loose molecule, and are negative above that. Bonds are judged by distance.", "first_atoms_near_the_line_of_flight_in_r²SCAN": [{"atom": "Se", "depth_Å": 0.0, "off_the_line_by_Å": 1.84, "bonded_to": "3 W", "its_shortest_bond_Å": 2.53, "Bader_charge_e": -0.57}, {"atom": "Se", "depth_Å": 0.0, "off_the_line_by_Å": 1.87, "bonded_to": "3 W", "its_shortest_bond_Å": 2.53, "Bader_charge_e": -0.57}, {"atom": "W", "depth_Å": 1.67, "off_the_line_by_Å": 0.1, "bonded_to": "6 Se", "its_shortest_bond_Å": 2.53, "Bader_charge_e": 1.13}, {"atom": "Se", "depth_Å": 3.33, "off_the_line_by_Å": 1.84, "bonded_to": "3 W", "its_shortest_bond_Å": 2.53, "Bader_charge_e": -0.57}], "outcome_in_r²SCAN": "The Ar is reflected, and keeps 5.21 eV (34.7% of its energy). Nothing else leaves within 266 fs. No bond is left broken or new.", "the_trajectory_in_r²SCAN": {"fs": 266, "steps": 75, "the_projectile's_greatest_depth_Å": -0.74, "its_closest_approaches_Å": {"Se": 2.15, "W": 2.43}, "what_came_clear": [{"what": "Ar", "through": "the top", "clear_after_fs": 116, "kinetic_energy_far_away_eV": 5.21, "degrees_from_the_normal": 0, "turned_by_degrees": 180, "cost_of_the_rest_of_its_way_when_taken_out_eV": 0.02}], "greatest_kinetic_energy_of_one_of_the_slab's_atoms_eV": {"Se": {"in_the_trajectory": 1.62, "from_a_head-on_collision_of_two_free_atoms": 13.38}, "W": {"in_the_trajectory": 1.55, "from_a_head-on_collision_of_two_free_atoms": 8.8}}, "where_the_energy_is_at_the_end_eV": {"the_motion_of_all_that_left": 5.21, "the_motion_of_all_that_stayed": 2.87, "potential_energy": 6.78, "taken_up_by_friction": 0.25, "lost_by_the_total's_error": -0.11}, "some_steps": {"columns": ["fs", "the projectile's depth, Å", "its kinetic energy, eV", "its nearest atom, Å", "the slab's kinetic energy, eV", "the potential energy, eV"], "rows": [[1.3, -3.44, 15.02, "Se 3.90", 0.0, -0.02], [8.9, -2.79, 14.91, "Se 3.34", 0.0, 0.09], [16.7, -2.14, 14.07, "Se 2.83", 0.0, 0.94], [24.9, -1.5, 10.55, "Se 2.39", 0.09, 4.39], [35.9, -0.89, 2.51, "Se 2.15", 1.35, 11.22], [38.7, -0.81, 1.2, "Se 2.15", 2.02, 11.86], [65.0, -1.23, 3.49, "Se 2.77", 3.45, 8.11], [79.5, -1.89, 4.85, "Se 3.26", 3.06, 7.16], [92.7, -2.54, 5.17, "Se 3.65", 3.82, 6.09], [105.7, -3.19, 5.23, "Se 4.02", 4.07, 5.79], [147.4, null, null, null, 5.38, 4.47], [229.8, null, null, null, 4.48, 5.27]]}}, "the_hardest_collision": {"about": "The step with the greatest force on the projectile, before anything had left. Its potential energy counts from the slab at rest and the projectile far away, and is a single point in each method on r²SCAN's structures.", "fs": 35.9, "depth_Å": -0.89, "nearest_atom": "Se", "distance_Å": 2.15, "r²SCAN_force_eV_per_Å": 16.5, "the_projectile's_kinetic_energy_eV": 2.51, "potential_energy_eV": {"r²SCAN": 11.22, "r²SCAN+rVV10": 11.04, "PBEsol": 10.23, "RPBE": 11.58}, "the_methods'_spread": "1.35 eV, which is 9% of the impact's energy"}, "starting_structure": {"about": "36 atoms at and beneath the first contact, relaxed in r²SCAN. All places are in Cartesian Å, with x and y from the aim, and z from the host's top. The line of flight crosses x = y = 0 at z = -1.67.", "cell": [[11.55, -14.289, 0.0], [6.6, 17.147, 0.0], [0.0, 0.0, 17.3]], "r²SCAN_gap_on_these_k-points_eV": 2.23, "atoms": ["Se 1.56 -0.99 0.00", "Se -0.09 1.87 0.00", "Se -1.74 -0.99 0.00", "Se 3.21 1.87 0.00", "Se -0.09 -3.84 0.00", "Se -3.39 1.87 0.00", "Se 4.86 -0.99 0.00", "Se 1.56 4.73 0.00", "Se 3.21 -3.84 0.00", "Se -1.74 4.73 0.00", "Se -3.39 -3.84 0.00", "Se -5.04 -0.99 0.00", "W -0.09 -0.03 -1.67", "W 3.21 -0.03 -1.67", "W 1.56 2.82 -1.67", "W 1.56 -2.89 -1.67", "W -1.74 2.82 -1.67", "W -1.74 -2.89 -1.67", "W -3.39 -0.03 -1.67", "W 4.86 2.82 -1.67", "W 4.86 -2.89 -1.67", "W -0.09 5.68 -1.67", "W -0.09 -5.75 -1.67", "W -5.04 2.82 -1.67", "Se 1.56 -0.99 -3.33", "Se -0.09 1.87 -3.33", "Se -1.74 -0.99 -3.33", "Se 3.21 1.87 -3.33", "Se -0.09 -3.84 -3.33", "Se -3.39 1.87 -3.33", "Se 4.86 -0.99 -3.33", "Se 1.56 4.73 -3.33", "Se 3.21 -3.84 -3.33", "Se -1.74 4.73 -3.33", "Se -3.39 -3.84 -3.33", "Se -5.04 -0.99 -3.33"]}, "run_times": ["r²SCAN relaxation in VASP (93 atoms): 1,131 s on 32 vCPUs (AMD EPYC).", "single points of a free atom or molecule in VASP, in several spin states (r²SCAN) (1 atoms): 32 s on 16 vCPUs (AMD EPYC).", "a leg of a r²SCAN trajectory in VASP (94 atoms): 4,608 s on 32 vCPUs (AMD EPYC).", "single points in VASP (r²SCAN, r²SCAN+rVV10, PBEsol, RPBE), 2 runs (93 to 94 atoms): 369 to 604 s each on 32 vCPUs (AMD EPYC, Intel Xeon).", "single points of a free atom or molecule in VASP, in several spin states (r²SCAN, r²SCAN+rVV10, PBEsol, RPBE) (1 atoms): 54 s on 16 vCPUs (AMD EPYC).", "r²SCAN single point in VASP, with Bader's charges by critic2 (93 atoms): 375 s on 32 vCPUs (Intel Xeon)."]}